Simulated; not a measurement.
{"material": "amorphous Si₁₉As₇Se₄₈.₁Te₂₅.₉", "family": "chalcogenide glasses", "design": {"Ge": 0, "As": 7, "Sb": 0, "Si": 19, "Ga": 0, "chalcogens": {"Se": 65, "Te": 35}}, "nominal_atomic_percent": {"Si": 19, "As": 7, "Se": 48.1, "Te": 25.9}, "method": "One small cell of this glass, which a learned potential quenched from the melt. r²SCAN-D3 in the DFT code relaxed the atoms without spin, in a cell whose volume the potential had set, and HSE06 was run on the result. A gap lies between a cell's highest filled and lowest empty levels at Γ. The gap without tail states leaves about four orbitals per hundred atoms out of each band. The formation energy is from the elements' crystals, with no correction. The quench is many orders of magnitude faster than any real melt's, and the glass has no hydrogen or pores, so a deposited film may be denser or lighter. This composition may crystallise or unmix when it is really melted. In tests r²SCAN-D3 lowered the potential's resting cells by 20 to 75 meV/atom, so the potential's structures are approximate.", "check_against_measurements": "None of these values has been checked against measurements.", "atoms_in_the_cell": {"As": 6, "Se": 39, "Si": 16, "Te": 21}, "shows_crystalline_order": false, "formation_energy_ev_per_atom": -0.177, "r2scan_gap_ev": 0.775, "r2scan_gap_without_tail_states_ev": 1.557, "hse06_gap_ev": 1.265, "hse06_gap_without_tail_states_ev": 2.059, "relaxation": {"converged": true, "steps": 15, "energy_change_ev": -1.615, "largest_force_left_ev_per_angstrom": 0.051}, "structure_from_the_learned_potential": {"cubic_cell_side_angstrom": 14.034, "positions_angstrom": {"As": [[5.632, 5.044, 12.721], [2.5, 11.062, 5.623], [10.45, 0.999, 12.247], [11.397, 11.667, 11.277], [14.029, 13.66, 12.95], [5.516, 13.313, 11.754]], "Se": [[5.986, 4.128, 7.063], [4.4, 10.449, 12.489], [13.543, 5.122, 4.57], [3.088, 3.123, 9.433], [6.27, 1.476, 11.027], [8.635, 7.147, 0.478], [4.53, 12.759, 9.616], [5.599, 2.233, 0.802], [2.136, 5.191, 12.291], [6.246, 12.494, 0.957], [10.033, 12.356, 2.777], [7.889, 4.153, 12.657], [5.414, 5.81, 10.423], [5.428, 4.542, 3.313], [12.19, 1.865, 6.164], [3.533, 13.791, 2.727], [11.206, 10.333, 9.236], [3.527, 10.072, 2.038], [12.07, 2.69, 2.486], [0.691, 8.371, 3.549], [9.867, 4.322, 5.194], [2.699, 4.537, 5.902], [8.326, 8.319, 10.832], [9.743, 13.303, 10.709], [1.697, 8.963, 6.529], [11.194, 9.158, 1.926], [11.828, 13.919, 13.9], [1.632, 10.337, 9.956], [12.12, 10.563, 5.376], [8.701, 0.69, 13.901], [11.477, 8.314, 12.399], [0.315, 11.413, 13.861], [9.216, 2.447, 8.515], [8.737, 10.742, 13.628], [7.48, 9.473, 2.88], [3.492, 14.024, 12.912], [8.85, 9.321, 6.677], [4.773, 9.106, 8.937], [1.783, 6.598, 8.968]], "Si": [[4.706, 0.128, 0.79], [3.856, 10.701, 10.297], [10.561, 8.414, 10.295], [2.554, 8.727, 8.633], [1.728, 10.409, 3.424], [3.195, 5.289, 10.243], [11.92, 3.516, 4.605], [13.678, 4.311, 2.434], [3.91, 3.22, 7.308], [4.827, 5.19, 5.402], [9.285, 10.432, 1.812], [9.96, 2.347, 6.347], [7.09, 2.049, 13.068], [4.808, 11.891, 2.635], [9.26, 8.62, 12.907], [11.814, 10.971, 3.145]], "Te": [[8.42, 0.602, 5.371], [13.268, 3.083, 9.973], [6.435, 11.258, 4.459], [0.459, 12.681, 6.014], [7.516, 0.581, 7.951], [3.921, 0.828, 6.524], [3.386, 8.066, 12.682], [10.943, 8.306, 5.689], [6.054, 7.398, 13.869], [0.804, 2.888, 12.208], [5.328, 7.653, 5.428], [1.542, 0.413, 7.839], [1.891, 3.316, 1.889], [12.947, 5.953, 0.679], [11.254, 4.666, 10.92], [0.853, 7.863, 1.012], [13.42, 13.13, 10.445], [3.364, 5.621, 2.166], [14.028, 12.104, 2.351], [11.182, 6.458, 8.824], [7.547, 7.16, 6.967]]}}, "structure_relaxed_by_dft": {"cubic_cell_side_angstrom": 14.034, "positions_angstrom": {"As": [[5.682, 5.212, 12.722], [2.351, 10.8, 5.816], [10.525, 1.168, 12.133], [11.679, 11.832, 11.364], [0.028, 13.848, 13.389], [5.374, 13.369, 11.686]], "Se": [[6.172, 3.861, 6.762], [3.708, 10.414, 12.612], [13.288, 5.239, 4.683], [3.225, 2.902, 9.147], [6.003, 1.606, 11.028], [8.756, 7.299, 0.426], [4.183, 12.746, 9.7], [5.714, 2.056, 0.854], [2.595, 4.616, 12.26], [6.081, 12.242, 0.775], [9.954, 12.529, 2.745], [7.879, 4.206, 12.869], [5.567, 5.621, 10.308], [5.63, 4.551, 3.162], [12.084, 1.861, 6.295], [3.579, 13.784, 2.73], [11.582, 10.577, 9.265], [3.359, 10.028, 2.189], [12.176, 2.702, 2.555], [0.285, 8.506, 3.424], [9.686, 4.087, 5.192], [2.872, 4.622, 5.743], [8.543, 8.603, 10.796], [10.348, 13.564, 10.373], [1.876, 8.518, 6.391], [11.265, 9.354, 2.068], [11.688, 13.9, 13.807], [1.441, 10.046, 9.691], [11.808, 10.702, 5.558], [8.673, 0.663, 13.64], [11.686, 8.401, 12.299], [0.192, 11.654, 0.347], [9.057, 2.439, 8.683], [9.026, 10.9, 13.508], [7.496, 9.542, 2.76], [3.374, 13.951, 12.938], [8.468, 9.487, 7.282], [4.742, 9.114, 9.077], [1.927, 6.317, 8.959]], "Si": [[4.686, 0.026, 0.748], [3.553, 10.617, 10.36], [10.773, 8.663, 10.219], [2.629, 8.462, 8.562], [1.573, 10.305, 3.586], [3.396, 4.987, 10.132], [11.827, 3.485, 4.693], [13.681, 4.439, 2.543], [4.018, 3.149, 7.032], [5.031, 5.183, 5.248], [9.326, 10.567, 1.715], [9.807, 2.195, 6.52], [7.047, 2.092, 13.012], [4.787, 11.825, 2.603], [9.466, 8.73, 12.881], [11.695, 11.173, 3.342]], "Te": [[8.461, 0.266, 5.687], [13.292, 3.354, 9.615], [6.461, 11.239, 4.398], [0.265, 12.365, 6.342], [7.264, 0.592, 8.198], [3.908, 0.764, 6.218], [3.231, 7.873, 12.571], [10.235, 8.632, 5.642], [6.117, 7.618, 13.704], [0.638, 2.943, 11.882], [5.431, 7.615, 5.719], [1.594, 0.336, 7.662], [1.906, 3.458, 2.045], [12.975, 5.988, 0.667], [11.027, 4.733, 10.297], [1.087, 7.708, 0.851], [0.073, 12.875, 10.984], [3.569, 5.691, 2.068], [0.016, 12.366, 2.854], [11.23, 6.835, 8.494], [7.773, 7.054, 7.137]]}}, "run_times": ["a learned potential's quench at 0.5 K/ps in LAMMPS, 4 melts to a run, 4 runs (399 to 401 atoms): 5,422 to 7,036 s each on 4 vCPUs (AMD EPYC).", "a learned potential's quench of 6 small cells in LAMMPS (81 atoms): 234 s on 4 vCPUs (AMD EPYC).", "r²SCAN-D3 relaxation, 6 runs (80 to 82 atoms): 230 to 801 s each on 16 vCPUs (AMD EPYC).", "r²SCAN-D3 single point, 6 runs (80 to 82 atoms): 12 to 19 s each on 16 vCPUs (AMD EPYC).", "HSE06 single point, 6 runs (80 to 82 atoms): 39 to 48 s each on 16 vCPUs (AMD EPYC)."]}